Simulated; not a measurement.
{"formula": "Na2Tc3O7", "space_group": "P-1", "property": "magnetic ground state among collinear orders", "method": {"name": "r²SCAN", "program": "dft", "known_error": "On insulators without a U in our tests, it told rightly whether a magnet has a net moment or is an antiferromagnet in 124 of 135, missed measured ordered moments by 0.4 μB on average, and gave an order to 9 of 22 that really have none. Its competing phases and elements may have used any of our builds. Put on one zero, their energies agreed within 0.13 meV per atom in nine of ten, but about one magnetic run in fifty ended in another state."}, "notes": ["The moments are spins alone, and a site's is that within a sphere whose radius is about 0.4 of its atom's shortest bond. That holds only a third to three quarters of a 4d or 5d ion's spin.", "A label such as Tc1 counts that element's sites, in the structure's order."], "caution": "Some of these results are doubtful; see the notes after them.", "values": {"magnetic_order": "antiferromagnetic", "kind_of_order_is_decided_in_this_method": true, "net_moment_μB_per_formula_unit": 0.0, "site_moments_μB": {"Tc1": [0.97, -0.97], "Tc2": [0.89, -0.89], "Tc3": [1.27, -1.27], "O3": [0.09, -0.09], "O5": [0.04, -0.04]}, "list_of_orders": [{"order": "the ground state's order (spins opposed in all of the Tc1–Tc2 pairs at 2.53 Å, all of the Tc2–Tc3 pairs at 2.59 Å, all of the Tc1–Tc3 pairs at 3.08 Å, all of the Tc2–Tc2 pairs at 3.12 Å and all of the Tc1–Tc3 pairs at 5.87 Å)", "energy_meV_per_magnetic_atom": -122}, {"order": "spins opposed in all of the Tc1–Tc2 pairs at 2.53 Å, all of the Tc2–Tc3 pairs at 2.59 Å, all of the Tc1–Tc3 pairs at 3.08 Å, none of the Tc2–Tc2 pairs at 3.12 Å and none of the Tc1–Tc3 pairs at 5.87 Å", "energy_meV_per_magnetic_atom": -122}, {"order": "spins opposed in all of the Tc1–Tc2 pairs at 2.53 Å, all of the Tc2–Tc3 pairs at 2.59 Å, none of the Tc1–Tc3 pairs at 3.08 Å, all of the Tc2–Tc2 pairs at 3.12 Å and all of the Tc1–Tc3 pairs at 5.87 Å", "energy_meV_per_magnetic_atom": -81}, {"order": "parallel spins (0.4 to 1.2 μB on Tc)", "energy_meV_per_magnetic_atom": 0}]}, "structure": {"cell": {"a": 6.745, "b": 7.342, "c": 7.663, "alpha": 104.87, "beta": 108.98, "gamma": 113.38}, "sites": [["Na", "2i", 0.1681, 0.177, 0.4161], ["Na", "2i", 0.2772, 0.3184, 0.0231], ["Tc", "2i", 0.1118, 0.6082, 0.4057], ["Tc", "2i", 0.268, 0.7603, 0.8689], ["Tc", "2i", 0.4135, 0.9102, 0.26], ["O", "2i", 0.0785, 0.3537, 0.2077], ["O", "2i", 0.0879, 0.7702, 0.2423], ["O", "2i", 0.2199, 0.886, 0.6555], ["O", "2i", 0.2338, 0.5127, 0.641], ["O", "2i", 0.3615, 0.0547, 0.0726], ["O", "2i", 0.3918, 0.6604, 0.0681], ["O", "2i", 0.4762, 0.8084, 0.4849]], "relaxed_in": "r²SCAN", "starting_structure": "a guess, made by putting other elements into another crystal's structure, and relaxing or resizing it with learned potentials"}, "ground_state": {"method": "r²SCAN", "program": "dft", "energy_above_hull_meV_per_atom": 17}, "notes_on_the_results": {"notes": ["By their coarse meshes of k-points, the list's energies can be several meV off.", "Spins are opposed in all of the Tc1–Tc2 pairs at 2.53 Å and in all of the Tc2–Tc3 pairs at 2.59 Å.", "No state is clearly lower than this one, of those found from 48 collinear starts. The list's distances and energies, per Tc, are from rougher runs with fewer k-points, on one structure close to the final one. With the two compared states relaxed and with the full k-points, this state lies 75 meV per Tc below the state that parallel spins led to. Some spins of a parallel start turned over by themselves, so there is no relaxed parallel state to compare with. The list leaves out further states, from −81 up.", "Without a U, the gap in r²SCAN of a compound with moments on an open d shell can be several times too narrow."]}}